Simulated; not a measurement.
{"material": "I4/mmm K₂HgO₂(001) on Fm-3m RbH(100)", "family": "junctions of semiconductors and insulators", "design": {"substrate": "RbH", "film": "K2HgO2", "fit": 1}, "method": "One abrupt interface between two stoichiometric slabs in vacuum, at 0 K, with the film strained to the substrate. Indices are on the axes of each space group's standard setting. Each crystal was relaxed beforehand in r²SCAN+rVV10 in VASP. The learned potential PET-MAD ranked its faces and endings, and with D3 chose the arrangement, and but for magnetic metals and some other magnets set the film's thinning and inner displacements and each slab's far face, which DFT holds as they are. r²SCAN+rVV10 in our DFT code (PAW, 480 eV, dipole correction) relaxed up to 6 Å on each side of the interface, and the same atoms of each slab alone, for up to three pairs of endings. The values are those of the pair with the highest work of separation less the cost of its two cuts, which is the potential's less what the bare slabs gain in DFT. Band edges are those of the unstrained bulk crystals in HSE06, plus any spin–orbit shift from r²SCAN in VASP, lined up by the atoms' potentials in each slab's middle, and followed to the interface along any field there.", "check_against_measurements": {"summary": "The valence offsets were compared with published measurements on 103 pairs, whatever face was measured, and the conduction offsets on 40, many of them derived from measured gaps. They were 0.91 and 0.93 eV off (root mean square). Half of the valence offsets were within 0.38 eV, but 19 missed by over 1 eV, and the worst by 3.9 eV. Sorted afterwards, those with a face that is said to be made neutral by a partly filled plane, or with a warning of a field, did no better than predicting no change, and those with a gap of over 6 eV were about 1.2 eV off. The work and the dipole are unchecked. About a fifth of the library was added after this comparison: most of its magnets, ordered alloys and semimetals, every crystal of over 24 atoms, and those with Pr, Nd or a noble gas.", "properties": {"valence offset": {"bar": "missed, with a mean error in a change of 0.92 eV, against a bar of 0.35 and 1.76 for predicting no change", "least_change_taken_as_resolved": "0.95 eV"}, "conduction offset": {"bar": "missed, with a mean error in a change of 0.70 eV, against a bar of 0.35 and 1.42 for predicting no change", "least_change_taken_as_resolved": "0.95 eV"}}}, "known_limit": "Our DFT code often warns that a k-mesh, which is shifted off Γ, lacks the crystal's symmetry. For 107 bulk crystals with that warning, the HSE06 gaps were within 0.1 eV of VASP's. Its effect on the slabs is untested.", "warnings": ["Nothing tests how far the two crystals would react in time, or whether this interface could be grown. Other faces, endings or oxygen contents can give very different values."], "substrate": {"formula": "RbH", "space_group": "Fm-3m", "lattice_lengths_A": [5.961, 5.961, 5.961], "face": "(100)", "cells_in_the_ending": 1, "outer_planes_before_relaxing": "RbH, RbH at 3.0 Å", "on_the_relaxed_bare_face": "each element's outermost atom lies at a depth of 0.0 Å for Rb and 0.1 Å for H", "hse06_gap_eV": 3.9, "r2scan_rvv10_gap_without_spin_orbit_coupling_eV": 3.24, "spin_orbit_coupling_included": true, "bare_ionisation_energy_eV": 3.99, "bare_electron_affinity_eV": 0.09}, "film": {"formula": "K2HgO2", "space_group": "I4/mmm", "lattice_lengths_A": [3.856, 3.856, 13.988], "face": "(001)", "cells_in_the_ending": 1, "outer_planes_before_relaxing": "K, O at 0.4 Å, Hg at 2.4 Å", "on_the_relaxed_bare_face": "each element's outermost atom lies at a depth of 0.0 Å for K, 0.4 Å for O and 2.4 Å for Hg", "note": "The lattice lengths are the unstrained crystal's, and the bare levels the strained film's.", "hse06_gap_eV": 3.29, "r2scan_rvv10_gap_without_spin_orbit_coupling_eV": 2.36, "spin_orbit_coupling_included": true, "bare_ionisation_energy_eV": 3.63, "bare_electron_affinity_eV": 0.35}, "fit": "5 cells of K₂HgO₂(001) on 4 of RbH(100), with [120] along [011], in 71.1 Å² and 131 atoms; the film is strained by −2.2% and −2.2% in the plane and +1.1% along its normal", "values": {"valence_offset_eV": -0.15, "conduction_offset_eV": -0.77, "work_of_separation_J_per_m2": 0.19, "shortest_distance_across_A": 2.75, "interface_dipole_eV": -0.51, "alignment": "staggered (type II), with the lower conduction edge in K₂HgO₂ and the higher valence edge in RbH"}, "standard_errors": {}, "definitions": {"valence_offset_eV": "The film's valence edge less the substrate's.", "conduction_offset_eV": "The film's conduction edge less the substrate's.", "work_of_separation_J_per_m2": "The energy to part the interface into two relaxed slabs, with the film still strained.", "shortest_distance_across_A": "The shortest distance between an atom of the substrate and one of the film.", "interface_dipole_eV": "How far joining raises the film's levels against the substrate's, from where a common vacuum level puts them."}, "search": ["the learned potential PET-MAD, with D3's dispersion, relaxed 32 placings, and has a work of separation of 0.25 J/m² for this one", "RbH ends, before relaxing and in one cell of its face, in RbH, RbH at 3.0 Å", "K₂HgO₂ ends, before relaxing and in one cell of its face, in K, O at 0.4 Å, Hg at 2.4 Å"], "other_endings": [], "bonding": "shortest distance across 2.75 Å (K–H, the film's atom first); contacts within 1.17 times their covalent radii and 0.7 Å of both atoms' shortest: O–Rb 5.6 per nm² at 3.20–3.28 Å, K–Rb 11.3 per nm² at 3.23–3.93 Å", "structure": {"cell_A": [[8.43, 0.0, 0.0], [0.0, 8.43, 0.0], [0.0, 0.0, 53.76]], "symbols": "Rb H Rb H Rb H Rb H Rb H Rb H Rb H Rb H Rb H Rb H Rb H Rb H Rb H Rb H Rb H Rb H Rb H Rb H Rb H Rb H Rb H Rb H Rb H Rb H Rb H Rb H Rb H Rb H K O Hg O K K O Hg O K K O Hg O K K O Hg O K K O Hg O K K O Hg O K K O Hg O K K O Hg O K K O Hg O K K O Hg O K K O Hg O K K O Hg O K K O Hg O K K O Hg O K K O Hg O K", "substrate_atoms": 56, "positions_from_the_learned_potential_A": [[8.43, 8.43, 7.15], [2.1, 2.1, 7.22], [2.12, 2.12, 10.13], [8.43, 0.0, 10.11], [0.0, 0.0, 13.11], [2.11, 2.11, 13.11], [2.11, 2.11, 16.09], [0.0, 0.0, 16.09], [0.0, 0.0, 19.07], [2.11, 2.11, 19.07], [2.12, 2.11, 22.06], [0.01, 8.42, 22.03], [8.33, 8.21, 25.05], [2.1, 2.09, 24.97], [8.43, 4.21, 7.15], [2.1, 6.32, 7.22], [2.12, 6.33, 10.13], [8.43, 4.22, 10.11], [0.0, 4.21, 13.11], [2.11, 6.32, 13.11], [2.11, 6.32, 16.09], [0.0, 4.21, 16.09], [0.0, 4.21, 19.07], [2.11, 6.32, 19.07], [2.11, 6.34, 21.99], [0.02, 4.22, 22.03], [0.26, 4.11, 25.04], [2.12, 6.33, 24.83], [4.21, 8.43, 7.15], [6.32, 2.1, 7.22], [6.33, 2.12, 10.13], [4.21, 0.0, 10.11], [4.21, 0.0, 13.11], [6.32, 2.11, 13.11], [6.32, 2.11, 16.09], [4.21, 0.0, 16.09], [4.21, 0.0, 19.07], [6.32, 2.11, 19.07], [6.33, 2.12, 22.05], [4.2, 0.0, 22.03], [3.99, 0.12, 25.06], [6.31, 2.12, 24.87], [4.21, 4.21, 7.15], [6.32, 6.32, 7.22], [6.33, 6.33, 10.13], [4.21, 4.22, 10.11], [4.21, 4.21, 13.11], [6.32, 6.32, 13.11], [6.32, 6.32, 16.09], [4.21, 4.21, 16.09], [4.21, 4.21, 19.07], [6.32, 6.32, 19.07], [6.33, 6.33, 22.06], [4.21, 4.24, 22.03], [4.34, 4.47, 25.06], [6.34, 6.33, 24.97], [0.5, 1.26, 46.61], [8.09, 7.16, 46.15], [1.34, 3.79, 44.17], [1.34, 3.79, 42.2], [0.5, 1.26, 41.78], [1.34, 3.79, 39.54], [0.5, 1.26, 39.11], [0.5, 1.26, 37.12], [0.5, 1.26, 35.14], [1.34, 3.79, 34.71], [0.5, 1.26, 32.46], [8.09, 7.16, 31.99], [1.31, 3.87, 30.02], [1.28, 3.88, 28.04], [0.58, 1.39, 27.76], [2.19, 6.32, 46.61], [1.35, 3.79, 46.15], [3.03, 0.42, 44.17], [3.02, 0.42, 42.2], [2.18, 6.32, 41.78], [3.03, 0.42, 39.54], [2.18, 6.32, 39.11], [2.18, 6.32, 37.12], [2.18, 6.32, 35.14], [3.03, 0.42, 34.71], [2.18, 6.32, 32.46], [1.34, 3.8, 32.0], [3.07, 0.35, 30.02], [3.11, 0.35, 28.04], [2.18, 6.33, 27.58], [5.56, 8.01, 46.61], [4.72, 5.48, 46.15], [6.4, 2.11, 44.17], [6.39, 2.11, 42.2], [5.56, 8.01, 41.78], [6.4, 2.11, 39.54], [5.55, 8.01, 39.11], [5.55, 8.01, 37.12], [5.55, 8.01, 35.14], [6.4, 2.11, 34.71], [5.56, 8.01, 32.46], [4.7, 5.48, 31.99], [6.41, 2.11, 30.16], [6.42, 2.11, 28.19], [5.68, 7.95, 27.75], [7.25, 4.63, 46.61], [6.4, 2.1, 46.15], [8.09, 7.16, 44.17], [8.08, 7.16, 42.2], [7.24, 4.64, 41.78], [8.08, 7.16, 39.54], [7.24, 4.63, 39.11], [7.24, 4.63, 37.12], [7.24, 4.63, 35.14], [8.08, 7.16, 34.71], [7.24, 4.64, 32.46], [6.4, 2.11, 32.13], [8.15, 7.21, 30.02], [8.17, 7.25, 28.04], [7.12, 4.7, 27.78], [3.88, 2.95, 46.61], [3.03, 0.42, 46.15], [4.71, 5.48, 44.17], [4.71, 5.48, 42.2], [3.87, 2.95, 41.78], [4.71, 5.48, 39.54], [3.87, 2.95, 39.11], [3.87, 2.95, 37.12], [3.87, 2.95, 35.14], [4.71, 5.48, 34.71], [3.87, 2.95, 32.46], [3.02, 0.4, 31.99], [4.64, 5.45, 30.02], [4.63, 5.41, 28.04], [3.84, 2.83, 27.77]], "relaxed_positions_A": [[8.43, 8.43, 7.15], [2.1, 2.1, 7.22], [2.12, 2.12, 10.13], [8.43, 0.0, 10.11], [0.0, 0.0, 13.11], [2.11, 2.11, 13.11], [2.11, 2.11, 16.09], [0.0, 0.0, 16.09], [0.0, 0.0, 19.07], [2.11, 2.11, 19.07], [2.12, 2.11, 22.03], [0.01, 8.42, 22.04], [8.34, 8.22, 25.0], [2.1, 2.09, 25.0], [8.43, 4.21, 7.15], [2.1, 6.32, 7.22], [2.12, 6.33, 10.13], [8.43, 4.22, 10.11], [0.0, 4.21, 13.11], [2.11, 6.32, 13.11], [2.11, 6.32, 16.09], [0.0, 4.21, 16.09], [0.0, 4.21, 19.07], [2.11, 6.32, 19.07], [2.11, 6.33, 21.97], [0.02, 4.22, 22.04], [0.24, 4.12, 24.98], [2.12, 6.33, 24.84], [4.21, 8.43, 7.15], [6.32, 2.1, 7.22], [6.33, 2.12, 10.13], [4.21, 0.0, 10.11], [4.21, 0.0, 13.11], [6.32, 2.11, 13.11], [6.32, 2.11, 16.09], [4.21, 0.0, 16.09], [4.21, 0.0, 19.07], [6.32, 2.11, 19.07], [6.33, 2.11, 22.04], [4.2, 0.0, 22.05], [4.0, 0.11, 25.01], [6.31, 2.12, 24.91], [4.21, 4.21, 7.15], [6.32, 6.32, 7.22], [6.33, 6.33, 10.13], [4.21, 4.22, 10.11], [4.21, 4.21, 13.11], [6.32, 6.32, 13.11], [6.32, 6.32, 16.09], [4.21, 4.21, 16.09], [4.21, 4.21, 19.07], [6.32, 6.32, 19.07], [6.33, 6.33, 22.03], [4.21, 4.24, 22.05], [4.34, 4.46, 25.01], [6.34, 6.33, 25.0], [0.5, 1.26, 46.63], [8.09, 7.16, 46.16], [1.34, 3.79, 44.19], [1.34, 3.79, 42.22], [0.5, 1.26, 41.79], [1.34, 3.79, 39.55], [0.5, 1.26, 39.13], [0.5, 1.26, 37.14], [0.5, 1.26, 35.15], [1.34, 3.79, 34.72], [0.5, 1.26, 32.48], [8.09, 7.17, 32.02], [1.31, 3.86, 30.06], [1.28, 3.87, 28.09], [0.57, 1.39, 27.74], [2.19, 6.32, 46.63], [1.35, 3.79, 46.16], [3.03, 0.42, 44.19], [3.02, 0.42, 42.22], [2.18, 6.32, 41.79], [3.03, 0.42, 39.55], [2.18, 6.32, 39.13], [2.18, 6.32, 37.14], [2.18, 6.32, 35.15], [3.03, 0.42, 34.72], [2.18, 6.32, 32.48], [1.34, 3.8, 32.02], [3.07, 0.36, 30.05], [3.11, 0.35, 28.08], [2.18, 6.33, 27.6], [5.56, 8.01, 46.63], [4.72, 5.48, 46.16], [6.4, 2.11, 44.19], [6.39, 2.11, 42.22], [5.56, 8.01, 41.79], [6.4, 2.11, 39.55], [5.56, 8.01, 39.13], [5.55, 8.01, 37.14], [5.56, 8.01, 35.15], [6.4, 2.11, 34.72], [5.56, 8.01, 32.48], [4.7, 5.48, 32.02], [6.41, 2.11, 30.18], [6.41, 2.11, 28.23], [5.68, 7.96, 27.74], [7.25, 4.64, 46.63], [6.4, 2.11, 46.16], [8.09, 7.17, 44.19], [8.08, 7.16, 42.22], [7.24, 4.64, 41.79], [8.08, 7.16, 39.55], [7.24, 4.64, 39.13], [7.24, 4.64, 37.14], [7.24, 4.64, 35.15], [8.08, 7.17, 34.72], [7.24, 4.64, 32.48], [6.4, 2.11, 32.15], [8.14, 7.21, 30.05], [8.16, 7.24, 28.08], [7.12, 4.69, 27.76], [3.88, 2.95, 46.63], [3.03, 0.42, 46.16], [4.71, 5.48, 44.19], [4.71, 5.48, 42.22], [3.87, 2.95, 41.79], [4.71, 5.48, 39.55], [3.87, 2.95, 39.13], [3.87, 2.95, 37.14], [3.87, 2.95, 35.15], [4.71, 5.48, 34.72], [3.87, 2.95, 32.48], [3.03, 0.41, 32.02], [4.65, 5.45, 30.05], [4.64, 5.41, 28.08], [3.84, 2.83, 27.76]], "largest_force_eV_per_A": 0.067}, "run_times": ["structure search with the learned potential PET-MAD and D3 (131 atoms): 195 s on 16 vCPUs (Intel Xeon).", "r²SCAN+rVV10 potentials and edges of a bulk crystal in our DFT code, 2 runs (2 to 5 atoms): 5 to 7 s each on 16 vCPUs (AMD EPYC).", "HSE06 band edges of a bulk crystal in our DFT code, 2 runs (2 to 5 atoms): 5 to 10 s each on 16 vCPUs (AMD EPYC).", "r²SCAN+rVV10 relaxation of a slab in our DFT code, 3 runs (56 to 131 atoms): 64 to 176 s each on 16 vCPUs (Intel Xeon).", "r²SCAN+rVV10 single point of a slab in our DFT code, 3 runs (56 to 131 atoms): 54 to 208 s each on 16 vCPUs (Intel Xeon)."]}